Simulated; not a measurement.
{"film": "amorphous InGaZnO₄ of low density (4.75 g/cm³)", "defect": "one H in an oxygen vacancy", "series": "Single H atoms in oxygen vacancies in amorphous InGaZnO₄ of low density (4.75 g/cm³), from site to site", "method": "Plane-wave PAW DFT in our DFT code, at the one k-point (¼, ¼, ¼) and at the film's own fixed lattice. r²SCAN found the structures, with the middle of a smooth cutoff at 330 eV in the searches and then at 540 eV. HSE06, DD-PBE0 and HISS are single points at those structures, at 510 eV. DD-PBE0 has 1/ε∞ = 0.337 of exact exchange, by the film's calculated ε∞, and HISS is a double range-separated hybrid. An even number of electrons was relaxed without spin, and then tested for a lower magnetic state in r²SCAN, but in the hybrids only at saddles with a narrow gap. \"HSE06, relaxed\" is no single point, but has each structure converged again in HSE06. At each charge DFT relaxed starting structures about the site, and for a full shell that stayed there a learned potential proposed more. The lowest form at the site was taken, which needn't be the lowest in the cell. Where hops were searched, it then settled, step by step, into any lower minimum that it reaches with its electrons kept, either over less than 0.2 eV or, if that minimum is no hop away, by a way no higher than its lowest hop. Values are for the settled form unless they say otherwise. Only forms with the H on metal were searched, and a hydroxyl beside trapped electrons may lie lower. Further electrons count as the defect's if a metal within 4.2 Å of the H has a good share of them, so their trap may be a new bond beside it. Some starts at −1 moved metals or an O by 1 to 3 Å to make room for one, and how fast such a form arises is unknown. The learned potential followed up only the first round of those starts, and only where that gave a new or lower form. A hop moves an O or H by over 1.5 Å to another site, or changes what an H is bonded to. It keeps any trapped electrons at every minimum and saddle on its way, and in r²SCAN has a barrier back of at least 0.15 eV. Its barrier is r²SCAN's highest saddle over the start, with no zero-point energy or correction for images. Where it has several, those within 0.1 eV of that one were tested too, and some lower ones, as where its prefactor is large. Its rate adds the waiting time over any of them that lengthens the wait by a quarter or more in some method. An untested one may still be the slowest. A rate is along that one way, and counts no time in any minimum but the start. A hop's end may fall further. A single hop may be undone, so these aren't the activation energies of diffusion. Climbing-image nudged elastic bands (NEBs) ran towards the likeliest neighbouring minima. A saddle was sought at each hump, and any that converged was relaxed down both sides, until saddles, or NEBs with no hump, joined the two ends, or a few rounds had run. The lowest hops found are given, with each sort of end in turn. Rates are from harmonic transition-state theory with quantum modes and no thermal expansion, times Skodje and Truhlar's tunnelling factor for a parabolic barrier. A prefactor is one saddle's rate divided by exp(−barrier/kT), so it includes the zero-point energy, which the barrier leaves out. Every method's rate has r²SCAN's prefactor, in which any other mode within 15 cm⁻¹ of zero counts as 15. The modes are the whole cell's, at the lower cutoff. Structures and charges are r²SCAN's. In, Ga and Zn count as bonded to O within 2.65, 2.35 and 2.5 Å, and to H within 2.45, 2.2 and 2.25. A bond to O is broken or made if it passes that by 0.15 Å on both sides. Coordinates are in Å from the O, the vacant site, the H or the middle of two H.", "film's_making": "The film is modelled by 8 cubic, periodic and stoichiometric cells of 168 atoms, with no surface and no hydrogen of their own. A learned potential cooled each from a melt, at 10 K/ps from 1,900 to 700 K, in a swollen box that it then released, which left it less dense, with wider voids. r²SCAN relaxed the cells to zero pressure, though a cube keeps a shear stress of about 1 GPa, and aged them: it put a vacancy (neutral, and +2) or a proton at each O, or a hydride beside each metal atom, relaxed, undid that and relaxed again, and kept any form that was over 0.04 eV lower with no O–O or metal–metal bond. A wider search can still find lower ones. A sputtered or ALD film isn't made so, and its structure may differ.", "known_errors": "At 34 sites r²SCAN's search was repeated with twice the effort and another seed. Of their 50 lowest barriers, 37 stayed within 0.05 eV. The rest moved by a median of 24%, and three several-fold, mostly as the defect began in another form. At the full cutoff and with opposite finite differences, 12 hops' r²SCAN prefactors moved by 0.08 of a decade (root mean square; 20%), but the harmonic approximation itself wasn't tested. Converged again in cells eight times as large, in r²SCAN at the lower cutoff, 61 barriers moved by 0.10 eV (root mean square; 12% of their mean), and most where the defect rearranges the film widely. Nine more had saddles whose filled level lay over r²SCAN's conduction edge or within 0.3 eV of it, and at least four of those ionised. Even with their electrons kept at the defect, the nine fell by 25% on average (17% in HSE06 at those structures), and two by over 75%. At the same structures, 31 r²SCAN barriers differed in VASP by 0.05 eV (root mean square; 6%). Against the RPA at the same structures, 36 barriers of defects with H were on average 12% lower in r²SCAN, and 7 to 8% in HSE06 and DD-PBE0, while HISS's scattered by 12%. For 24 of bare vacancies, the root mean square difference was 5% in HSE06 and DD-PBE0, 10% in r²SCAN and 14% in HISS.", "lab_check": "We found no measured barrier or rate that is known to be this defect's, so these values are unchecked. Models of films' anneals and transistors' drift that were built on like calculations have missed their tests against measurements.", "cell": {"atoms": "In24 Ga24 Zn24 O96", "side_Å": 13.92, "film's_density_g/cm³": 4.75}, "site": "cell 1, site 149 (In2Zn), an O that was chosen at random, apart from its cell's others, but its defect then led to a lower form of the cell, in which it needn't be a typical one", "charges": [{"charge": "+1", "start": {"vacant_O_site_in_the_perfect_film": {"its_metals_(and_how_many_O_each_has)": "Zn at 1.94 Å (3 O), In at 2.03 Å (4 O), In at 2.22 Å (6 O)", "Bader_charge_e": -1.26, "electron's_potential_energy_over_the_mean_at_O_eV": 0.18}, "hydrogen_is": "H on metal", "hydrogen": [{"nearest_O_Å": 2.707, "its_metals": "In at 1.82 Å (4 O), In at 2.11 Å (5 O)", "Bader_charge_e": -0.41}]}, "search": "36 relaxations at neighbouring places, 20 NEBs and 24 saddles", "hops": [{"hop": "from H on metal to a hydroxyl", "saddles_on_the_way": 1, "H_moves_Å": [2.37], "film's_change": {"furthest_move": "O by 0.48 Å", "bonds_broken": "1 In–O and 1 Ga–O"}, "saddle": {"its_unstable_mode_moves_most": "H", "hydrogen": [{"nearest_O_Å": 1.428, "next_O_Å": 2.37, "between_those_O_Å": 2.58, "nearest_O's_metals": "Zn at 2.00 Å (4 O), In at 2.16 Å (5 O), Ga at 2.31 Å (5 O), In at 2.35 Å (5 O)", "its_metals": "In at 1.96 Å (4 O), In at 2.05 Å (5 O)", "Bader_charge_e": -0.04}], "atoms_within_3.5_Å_of_the_moving_H_xyz": "H 0.00 0.00 0.00; O -1.41 -0.16 -0.17; In 1.66 -0.37 -0.98; In -0.17 -1.78 1.01; O -0.08 0.01 -2.37; Ga -0.89 1.55 -1.63; In -2.07 1.06 1.48; O -1.21 2.51 -0.04; Zn -1.75 -1.15 -1.87; O -1.18 -0.68 2.51; O 1.13 -2.66 -0.50; O 2.86 1.38 -1.44", "imaginary_wavenumber_cm⁻¹": 1271}, "end": {"hydrogen_is": "a hydroxyl", "hydrogen": [{"nearest_O_Å": 0.973, "next_O_Å": 2.27, "between_those_O_Å": 2.71, "nearest_O's_metals": "Zn at 1.96 Å (4 O), In at 2.19 Å (5 O)", "Bader_charge_e": 0.48}], "trapped_electrons": {"of_the_highest_filled_level": "In with 4 O has 17% (and gains 0.52 e), In with 4 O has 12% (and gains 0.51 e)", "closest_of_those_metals": "In–In at 2.79 Å, against 3.00 in the perfect film"}}, "end_over_the_start_eV": {"r²SCAN": 0.29, "HSE06": 0.17, "DD-PBE0": 0.19, "HISS": 0.23}, "barrier_eV": {"r²SCAN": 1.29, "HSE06": 1.34, "DD-PBE0": 1.42, "HISS": 1.53, "HSE06, relaxed": 1.34}, "barrier's_range_across_methods": {"eV": 0.24, "percent_of_their_mean": 17}, "zero-point_change_eV": -0.04, "rates": {"100 °C": {"prefactor_THz": 200.0, "log10_of_the_rate_per_second": {"r²SCAN": -3.1, "HSE06": -3.7, "DD-PBE0": -4.9, "HISS": -6.3, "HSE06, relaxed": -3.8}, "range_in_decades": 3.2, "H's_rate_over_D's": 3.3}, "250 °C": {"prefactor_THz": 84.0, "log10_of_the_rate_per_second": {"r²SCAN": 1.5, "HSE06": 1.0, "DD-PBE0": 0.2, "HISS": -0.8, "HSE06, relaxed": 1.0}, "range_in_decades": 2.3, "H's_rate_over_D's": 2.0}, "400 °C": {"prefactor_THz": 63.0, "log10_of_the_rate_per_second": {"r²SCAN": 4.2, "HSE06": 3.8, "DD-PBE0": 3.1, "HISS": 2.4, "HSE06, relaxed": 3.8}, "range_in_decades": 1.8, "H's_rate_over_D's": 1.7}}, "notes": ["At the end, relaxing in HSE06 led to another structure, with a move of 0.9 Å, so that has no value."]}, {"hop": "from H on metal to a hydroxyl", "saddles_on_the_way": 1, "H_moves_Å": [3.43], "film's_change": {"furthest_move": "O by 0.88 Å", "move_over_0.5_Å": "1 O", "bonds_broken": "1 In–O"}, "saddle": {"its_unstable_mode_moves_most": "H", "hydrogen": [{"nearest_O_Å": 1.559, "its_metals": "In at 1.80 Å (3 O), Zn at 2.10 Å (3 O)", "Bader_charge_e": -0.02}], "atoms_within_3.5_Å_of_the_moving_H_xyz": "H 0.00 0.00 0.00; O 1.00 0.86 -0.83; In -0.93 -1.51 -0.30; Zn 0.29 2.03 0.43; O 0.56 -2.02 -1.65; In 1.20 -0.19 -2.60; O -1.18 2.61 1.35; O -2.63 -1.07 -1.62; O -2.30 1.83 -1.50", "imaginary_wavenumber_cm⁻¹": 957}, "end": {"hydrogen_is": "a hydroxyl", "hydrogen": [{"nearest_O_Å": 0.965, "next_O_Å": 2.59, "between_those_O_Å": 2.77, "nearest_O's_metals": "Zn at 1.91 Å (3 O), In at 2.17 Å (5 O)", "Bader_charge_e": 0.59}], "trapped_electrons": {"of_the_highest_filled_level": "In with 3 O has 34% (and gains 0.84 e), In with 5 O has 7% (and gains 0.23 e)", "closest_of_those_metals": "In–In at 2.80 Å, against 3.00 in the perfect film"}}, "end_over_the_start_eV": {"r²SCAN": -0.07, "HSE06": -0.12, "DD-PBE0": -0.02, "HISS": 0.06, "HSE06, relaxed": -0.12}, "barrier_eV": {"r²SCAN": 1.38, "HSE06": 1.48, "DD-PBE0": 1.58, "HISS": 1.66, "HSE06, relaxed": 1.47}, "barrier's_range_across_methods": {"eV": 0.28, "percent_of_their_mean": 18}, "zero-point_change_eV": -0.06, "rates": {"100 °C": {"prefactor_THz": 140.0, "log10_of_the_rate_per_second": {"r²SCAN": -4.5, "HSE06": -5.9, "DD-PBE0": -7.2, "HISS": -8.3, "HSE06, relaxed": -5.8}, "range_in_decades": 3.8, "H's_rate_over_D's": 2.3}, "250 °C": {"prefactor_THz": 80.0, "log10_of_the_rate_per_second": {"r²SCAN": 0.6, "HSE06": -0.4, "DD-PBE0": -1.3, "HISS": -2.1, "HSE06, relaxed": -0.3}, "range_in_decades": 2.7, "H's_rate_over_D's": 1.7}, "400 °C": {"prefactor_THz": 65.0, "log10_of_the_rate_per_second": {"r²SCAN": 3.5, "HSE06": 2.7, "DD-PBE0": 2.0, "HISS": 1.4, "HSE06, relaxed": 2.8}, "range_in_decades": 2.1, "H's_rate_over_D's": 1.6}}}, {"hop": "H moves among the metals", "saddles_on_the_way": 1, "H_moves_Å": [3.33], "film's_change": {"furthest_move": "Zn by 0.94 Å", "move_over_0.5_Å": "1 Zn and 1 O", "bonds_broken": "1 In–O and 1 Zn–O"}, "saddle": {"its_unstable_mode_moves_most": "H", "hydrogen": [{"nearest_O_Å": 2.375, "its_metals": "Zn at 2.01 Å (3 O), In at 2.06 Å (5 O)", "Bader_charge_e": -0.44}], "atoms_within_3.5_Å_of_the_moving_H_xyz": "H 0.00 0.00 0.00; Zn 0.48 -1.49 1.26; In -1.30 -0.75 -1.42; O 0.02 -2.34 -0.42; O -2.77 0.15 -0.18; O -1.21 -1.61 2.36; O -0.22 -1.39 -3.19", "imaginary_wavenumber_cm⁻¹": 366}, "end": {"hydrogen_is": "H on metal", "hydrogen": [{"nearest_O_Å": 2.947, "its_metals": "Zn at 1.56 Å (3 O)", "Bader_charge_e": -0.4}]}, "end_over_the_start_eV": {"r²SCAN": 1.36, "HSE06": 1.37, "DD-PBE0": 1.47, "HISS": 1.54, "HSE06, relaxed": 1.36}, "barrier_eV": {"r²SCAN": 1.91, "HSE06": 1.93, "DD-PBE0": 2.06, "HISS": 2.21, "HSE06, relaxed": 1.93}, "barrier's_range_across_methods": {"eV": 0.3, "percent_of_their_mean": 15}, "zero-point_change_eV": -0.12, "rates": {"100 °C": {"prefactor_THz": 3600.0, "log10_of_the_rate_per_second": {"r²SCAN": -10.3, "HSE06": -10.5, "DD-PBE0": -12.2, "HISS": -14.3, "HSE06, relaxed": -10.4}, "range_in_decades": 4.1, "H's_rate_over_D's": 1.8}, "250 °C": {"prefactor_THz": 2000.0, "log10_of_the_rate_per_second": {"r²SCAN": -3.1, "HSE06": -3.3, "DD-PBE0": -4.5, "HISS": -6.0, "HSE06, relaxed": -3.3}, "range_in_decades": 2.9, "H's_rate_over_D's": 1.6}, "400 °C": {"prefactor_THz": 1500.0, "log10_of_the_rate_per_second": {"r²SCAN": 0.9, "HSE06": 0.8, "DD-PBE0": -0.2, "HISS": -1.4, "HSE06, relaxed": 0.8}, "range_in_decades": 2.3, "H's_rate_over_D's": 1.4}}, "notes": ["Its prefactor is unusually large, as the modes are much softer at the saddle. The harmonic rate may be too high."]}]}], "note_on_the_runs": "A run of rough relaxations has up to four, with the time of all and the steps of the longest.", "run_times": ["rough r²SCAN relaxations of a search, in our DFT code, 63 runs (168 atoms): 350 to 907 s each on 8 vCPUs (AMD EPYC).", "rough r²SCAN bands, with their saddles and descents, in our DFT code, 76 runs (168 atoms): 213 to 2,758 s each on 8 vCPUs (AMD EPYC, Intel Xeon).", "r²SCAN saddle search and single point, in our DFT code, 3 runs (168 atoms): 388 to 466 s each on 8 vCPUs (AMD EPYC).", "single points in HSE06, DD-PBE0, HISS, with the search for lower states, in our DFT code, 6 runs (168 atoms): 40 to 54 s each on one H200.", "HSE06 saddle search and single point, in our DFT code, 3 runs (168 atoms): 33 s each on one H200.", "r²SCAN relaxation and single point, in our DFT code, 3 runs (168 atoms): 315 to 380 s each on 8 vCPUs (AMD EPYC, Intel Xeon).", "HSE06 relaxation and single point, in our DFT code, 3 runs (168 atoms): 25 to 42 s each on one H200.", "the whole cell's rough r²SCAN force constants, by finite differences, in our DFT code, 4 runs (168 atoms): 214 to 276 s each on one H200."]}